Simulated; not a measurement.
{"formula": "Y4Pd15Sb", "space_group": "P4/mmm", "property": "plasma frequency and Fermi velocity", "method": {"name": "r²SCAN", "program": "The DFT code and BoltzTraP2 26.3.1", "known_error": "In our tests on 28 metals, its plasma frequencies missed the measured ones by 13% in the median and were mostly too high, most of all in the magnets Fe and FeSn, at 1.7 and 2.6 times the measured."}, "notes": ["BoltzTraP2 interpolated the bands from 180 irreducible k-points. The sums over the Fermi surface are at 300 K, without spin–orbit coupling. The plasma frequency is Drude's, unscreened. All electrons are taken to have one mean free path λ, which isn't calculated. Correlations that make electrons heavier are left out."], "structure": {"cell": {"a": 4.086, "c": 20.327}, "sites": [["Y", "2g", 0, 0, 0.1986], ["Y", "2g", 0, 0, 0.3993], ["Pd", "1c", 0.5, 0.5, 0], ["Pd", "2e", 0, 0.5, 0.5], ["Pd", "2h", 0.5, 0.5, 0.1948], ["Pd", "2h", 0.5, 0.5, 0.3986], ["Pd", "4i", 0, 0.5, 0.0945], ["Pd", "4i", 0, 0.5, 0.2976], ["Sb", "1a", 0, 0, 0]], "relaxed_in": "r²SCAN", "starting_structure": "a guess, made by putting other elements into another crystal's structure, and relaxing or resizing it with learned potentials"}, "values": {"plasma_frequency_eV": 3.38, "rms_fermi_velocity_1e5_m_per_s": 5.74, "resistivity_times_mean_free_path_1e-16_ohm_m2": 26.4, "lowest_plasma_frequency_eV": 2.95, "highest_plasma_frequency_eV": 3.58, "resistivity_times_mean_free_path_along_best_axis_1e-16_ohm_m2": 23.4, "resistivity_times_mean_free_path_along_worst_axis_1e-16_ohm_m2": 35.5}, "ground_state": {"method": "r²SCAN", "program": "dft", "energy_above_hull_meV_per_atom": 7, "magnetic_order": "none"}, "notes_on_the_results": {"notes": ["The plasma frequency is 3.58 eV in the ab plane and 2.95 along c, with a root mean square of 3.38. On their own k-mesh, these sums have 0.23 states per eV and atom at the Fermi level.", "The resistivity times λ is 23.4 × 10⁻¹⁶ Ω m² in the ab plane and 35.5 along c, with a harmonic mean of 26.4."]}, "run_times": {"this_property": ["r²SCAN single point with band energies, 5 runs (20 atoms, 128 k-points): from 16 s (bands at 40 k-points) to 80 s (bands at 320 k-points) on 16 vCPUs, summing to 3.7 min.", "BoltzTraP2, band interpolation and Boltzmann transport, 3 runs (20 atoms): from 4 s (13 bands, 40 irreducible k-points) to 5 s (13 bands, 84 irreducible k-points) on 4 vCPUs (AMD EPYC), summing to 13 s.", "Together these used 60 vCPU-minutes."]}}